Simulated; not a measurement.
{"material": "R-3 ZnTiO₃(10-14) on F-43m CdS(110)", "family": "junctions of semiconductors and insulators", "design": {"substrate": "CdS F-43m", "film": "ZnTiO3", "fit": 1}, "method": "One abrupt interface between two stoichiometric slabs in vacuum, at 0 K, with the film strained to the substrate. Indices are on the axes of each space group's standard setting. Each crystal was relaxed beforehand in r²SCAN+rVV10 in VASP. The learned potential PET-MAD ranked its faces and endings, and with D3 chose the arrangement, and but for magnetic metals and some other magnets set the film's thinning and inner displacements and each slab's far face, which DFT holds as they are. r²SCAN+rVV10 in our DFT code (PAW, 480 eV, dipole correction) relaxed up to 6 Å on each side of the interface, and the same atoms of each slab alone, for up to three pairs of endings. The values are those of the pair with the highest work of separation less the cost of its two cuts, which is the potential's less what the bare slabs gain in DFT. Band edges are those of the unstrained bulk crystals in HSE06, plus any spin–orbit shift from r²SCAN in VASP, lined up by the atoms' potentials in each slab's middle, and followed to the interface along any field there.", "check_against_measurements": {"summary": "The valence offsets were compared with published measurements on 103 pairs, whatever face was measured, and the conduction offsets on 40, many of them derived from measured gaps. They were 0.91 and 0.93 eV off (root mean square). Half of the valence offsets were within 0.38 eV, but 19 missed by over 1 eV, and the worst by 3.9 eV. Sorted afterwards, those with a face that is said to be made neutral by a partly filled plane, or with a warning of a field, did no better than predicting no change, and those with a gap of over 6 eV were about 1.2 eV off. The work and the dipole are unchecked. About a fifth of the library was added after this comparison: most of its magnets, ordered alloys and semimetals, every crystal of over 24 atoms, and those with Pr, Nd or a noble gas.", "properties": {"valence offset": {"bar": "missed, with a mean error in a change of 0.92 eV, against a bar of 0.35 and 1.76 for predicting no change", "least_change_taken_as_resolved": "0.95 eV"}, "conduction offset": {"bar": "missed, with a mean error in a change of 0.70 eV, against a bar of 0.35 and 1.42 for predicting no change", "least_change_taken_as_resolved": "0.95 eV"}}}, "known_limit": "Our DFT code often warns that a k-mesh, which is shifted off Γ, lacks the crystal's symmetry. For 107 bulk crystals with that warning, the HSE06 gaps were within 0.1 eV of VASP's. Its effect on the slabs is untested.", "warnings": ["Nothing tests how far the two crystals would react in time, or whether this interface could be grown. Other faces, endings or oxygen contents can give very different values."], "caution": "Some of these results are doubtful; see the notes after them.", "substrate": {"formula": "CdS", "space_group": "F-43m", "lattice_lengths_A": [5.862, 5.862, 5.862], "face": "(110)", "cells_in_the_ending": 1, "outer_planes_before_relaxing": "CdS, CdS at 2.1 Å", "on_the_relaxed_bare_face": "each element's outermost atom lies at a depth of 0.0 Å for S and 0.7 Å for Cd", "hse06_gap_eV": 2.11, "r2scan_rvv10_gap_without_spin_orbit_coupling_eV": 1.5, "spin_orbit_coupling_included": true, "bare_ionisation_energy_eV": 6.7, "bare_electron_affinity_eV": 4.59}, "film": {"formula": "ZnTiO3", "space_group": "R-3", "lattice_lengths_A": [5.069, 5.069, 13.822], "face": "(10-14)", "cells_in_the_ending": 1, "outer_planes_before_relaxing": "O, O₂ at 0.7 Å, ZnTi at 1.1 Å, ZnTi at 1.5 Å (the cut goes through a plane of O₂, and leaves it partly filled, with O)", "on_the_relaxed_bare_face": "each element's outermost atom lies at a depth of 0.0 Å for O, 1.0 Å for Ti and 1.2 Å for Zn", "note": "The lattice lengths are the unstrained crystal's, and the bare levels the strained film's.", "hse06_gap_eV": 4.76, "r2scan_rvv10_gap_without_spin_orbit_coupling_eV": 3.45, "spin_orbit_coupling_included": true, "bare_ionisation_energy_eV": 8.42, "bare_electron_affinity_eV": 3.66}, "fit": "2 cells of ZnTiO₃(10-14) on 3 of CdS(110), with [20-2-1] along [1-1-2], in 72.9 Å² and 206 atoms; the film is strained by +0.1% and −3.6% in the plane and +2.6% along its normal", "values": {"valence_offset_eV": -1.48, "conduction_offset_eV": 1.17, "work_of_separation_J_per_m2": 0.65, "shortest_distance_across_A": 2.22, "interface_dipole_eV": 0.25, "alignment": "straddling (type I), with the lower conduction edge in CdS and the higher valence edge in CdS"}, "standard_errors": {}, "definitions": {"valence_offset_eV": "The film's valence edge less the substrate's.", "conduction_offset_eV": "The film's conduction edge less the substrate's.", "work_of_separation_J_per_m2": "The energy to part the interface into two relaxed slabs, with the film still strained.", "shortest_distance_across_A": "The shortest distance between an atom of the substrate and one of the film.", "interface_dipole_eV": "How far joining raises the film's levels against the substrate's, from where a common vacuum level puts them."}, "search": ["the learned potential PET-MAD, with D3's dispersion, relaxed 32 placings, and has a work of separation of 0.65 J/m² for this one", "CdS ends, before relaxing and in one cell of its face, in CdS, CdS at 2.1 Å", "ZnTiO₃ ends, before relaxing and in one cell of its face, in O, O₂ at 0.7 Å, ZnTi at 1.1 Å, ZnTi at 1.5 Å (the cut goes through a plane of O₂, and leaves it partly filled, with O)"], "other_endings": [], "bonding": "shortest distance across 2.22 Å (O–Cd, the film's atom first); contacts within 1.17 times their covalent radii and 0.7 Å of both atoms' shortest: O–Cd 4.1 per nm² at 2.22–2.39 Å, Zn–S 1.4 per nm² at 2.42 Å, Ti–S 1.4 per nm² at 2.63 Å", "structure": {"cell_A": [[4.145, 5.862, 0.0], [-8.29, 5.862, 0.0], [0.0, 0.0, 56.0]], "symbols": "Cd S Cd S Cd S Cd S Cd S Cd S Cd S Cd S Cd S Cd S Cd S Cd S Cd S Cd S Cd S Cd S Cd S Cd S Cd S Cd S Cd S Cd S Cd S Cd S Cd S Cd S Cd S Cd S Cd S Cd S Cd S Cd S Cd S O O O Ti Zn Zn Ti O O O O O O Ti Zn Zn Ti O O O O O O Ti Zn Zn Ti O O O O O O Ti Zn Zn Ti O O O O O O Ti Zn Zn Ti O O O O O O Ti Zn Zn Ti O O O O O O Ti Zn Zn Ti O O O O O O Ti Zn Zn Ti O O O O O O Ti Zn Zn Ti O O O O O O Ti Zn Zn Ti O O O O O O Ti Zn Zn Ti O O O O O O Ti Zn Zn Ti O O O O O O Ti Zn Zn Ti O O O O O O Ti Zn Zn Ti O O O", "substrate_atoms": 66, "positions_from_the_learned_potential_A": [[-4.14, 6.3, 7.92], [-2.06, 7.45, 7.27], [-2.07, 8.83, 9.37], [-4.14, 10.28, 9.54], [-4.14, 5.91, 11.6], [-2.07, 7.37, 11.51], [-2.07, 8.79, 13.61], [-4.15, 10.26, 13.61], [-4.15, 5.86, 15.69], [-2.07, 7.33, 15.69], [-2.07, 8.79, 17.76], [-4.15, 10.26, 17.76], [-4.15, 5.86, 19.83], [-2.07, 7.33, 19.83], [-2.07, 8.79, 21.9], [-4.15, 10.26, 21.9], [-4.1, 5.92, 23.95], [-2.02, 7.38, 23.97], [-2.0, 9.11, 25.85], [-4.33, 10.03, 25.84], [-4.05, 6.36, 27.91], [-2.0, 7.75, 27.94], [0.01, 0.44, 7.92], [-6.21, 7.45, 7.27], [2.08, 2.96, 9.37], [0.01, 4.42, 9.54], [0.0, 0.05, 11.6], [-6.21, 7.37, 11.51], [2.07, 2.93, 13.61], [0.0, 4.4, 13.61], [0.0, 0.0, 15.69], [-6.22, 7.33, 15.69], [2.07, 2.93, 17.76], [0.0, 4.4, 17.76], [0.0, 0.0, 19.83], [-6.22, 7.33, 19.83], [2.07, 2.93, 21.9], [0.0, 4.4, 21.9], [4.04, 5.88, 23.96], [-6.26, 7.25, 23.92], [-6.39, 8.53, 26.13], [0.05, 4.39, 25.97], [-4.24, 11.37, 27.89], [-6.44, 7.01, 28.08], [0.01, 6.3, 7.92], [-2.06, 1.59, 7.27], [-2.07, 2.96, 9.37], [-4.14, 4.42, 9.54], [0.0, 5.91, 11.6], [-2.07, 1.51, 11.51], [-2.07, 2.93, 13.61], [-4.15, 4.4, 13.61], [0.0, 5.86, 15.69], [-2.07, 1.47, 15.69], [-2.07, 2.93, 17.76], [-4.15, 4.4, 17.76], [0.0, 5.86, 19.83], [-2.07, 1.47, 19.83], [-2.07, 2.93, 21.9], [-4.15, 4.4, 21.9], [0.03, 5.9, 23.92], [-2.1, 1.56, 24.06], [-2.04, 3.0, 26.22], [-4.02, 4.56, 26.09], [0.01, 6.26, 27.59], [-1.92, 1.43, 28.22], [-4.23, 10.49, 48.73], [-5.01, 7.81, 48.08], [2.41, 7.04, 48.04], [0.53, 6.06, 47.78], [-1.49, 3.04, 47.57], [1.71, 2.77, 47.18], [3.48, 5.69, 47.41], [1.76, 4.68, 47.23], [-7.38, 6.75, 46.98], [-4.03, 9.89, 46.24], [-0.28, 2.99, 45.96], [3.06, 6.21, 45.33], [-6.04, 8.23, 45.19], [0.46, 1.34, 44.98], [2.56, 4.28, 44.83], [1.33, 6.94, 44.64], [-0.76, 3.98, 44.48], [-6.68, 5.91, 44.26], [0.8, 4.97, 44.16], [0.01, 2.35, 43.47], [-4.57, 10.08, 43.21], [-5.34, 7.47, 42.53], [2.12, 6.51, 42.46], [0.36, 5.53, 42.19], [-1.75, 2.56, 42.07], [1.2, 2.32, 41.82], [3.24, 5.22, 41.71], [1.48, 4.23, 41.44], [-7.64, 6.21, 41.37], [-4.26, 9.45, 40.69], [-0.58, 2.54, 40.42], [2.79, 5.79, 39.74], [-6.32, 7.76, 39.67], [0.2, 0.92, 39.4], [2.25, 3.81, 39.29], [1.05, 6.5, 39.03], [-1.05, 3.54, 38.92], [-6.96, 5.48, 38.65], [0.5, 4.53, 38.58], [-0.27, 1.91, 37.9], [-4.88, 9.65, 37.63], [-5.65, 7.03, 36.95], [1.81, 6.08, 36.88], [0.05, 5.1, 36.61], [-2.05, 2.13, 36.5], [0.9, 1.89, 36.24], [2.94, 4.78, 36.13], [1.18, 3.8, 35.87], [-7.94, 5.78, 35.8], [-4.6, 9.02, 35.14], [-0.88, 2.1, 34.82], [2.49, 5.36, 34.16], [-6.62, 7.33, 34.1], [-0.11, 0.5, 33.82], [1.87, 3.39, 33.77], [0.75, 6.08, 33.42], [-1.36, 3.06, 33.29], [-3.1, 10.87, 33.14], [0.18, 4.13, 33.01], [-0.5, 1.46, 32.31], [-5.14, 9.21, 32.2], [-5.93, 6.53, 31.38], [1.53, 5.7, 31.2], [-0.22, 4.68, 31.01], [-2.35, 1.68, 30.6], [0.72, 1.44, 30.56], [2.69, 4.24, 30.71], [0.94, 3.37, 30.35], [-4.12, 11.25, 30.2], [-4.83, 8.7, 29.72], [-0.09, 7.56, 48.73], [-0.87, 4.88, 48.08], [-1.73, 9.97, 48.04], [-3.61, 8.99, 47.78], [-5.63, 5.97, 47.57], [-2.44, 5.7, 47.18], [-0.66, 8.63, 47.41], [-2.39, 7.61, 47.23], [-3.23, 3.82, 46.98], [0.11, 6.96, 46.24], [-4.43, 5.92, 45.96], [-1.08, 9.14, 45.33], [-1.9, 5.3, 45.19], [-3.69, 4.27, 44.98], [-1.58, 7.21, 44.83], [-2.81, 9.87, 44.64], [-4.91, 6.91, 44.48], [-2.54, 2.98, 44.26], [-3.35, 7.9, 44.16], [-4.14, 5.28, 43.47], [-0.43, 7.15, 43.21], [-1.2, 4.54, 42.53], [-2.03, 9.44, 42.46], [-3.79, 8.46, 42.19], [-5.89, 5.5, 42.07], [-2.94, 5.25, 41.82], [-0.9, 8.15, 41.71], [-2.66, 7.16, 41.44], [-3.49, 3.28, 41.37], [-0.12, 6.52, 40.69], [-4.73, 5.47, 40.42], [-1.35, 8.72, 39.74], [-2.18, 4.83, 39.67], [-3.94, 3.85, 39.4], [-1.9, 6.74, 39.29], [-3.1, 9.43, 39.03], [-5.2, 6.47, 38.92], [-2.82, 2.55, 38.65], [-3.64, 7.46, 38.58], [-4.42, 4.84, 37.9], [-0.73, 6.72, 37.63], [-1.5, 4.1, 36.95], [-2.33, 9.01, 36.88], [-4.09, 8.03, 36.61], [-6.2, 5.06, 36.5], [-3.25, 4.82, 36.24], [-1.21, 7.72, 36.13], [-2.97, 6.73, 35.87], [-3.8, 2.85, 35.8], [-0.42, 6.09, 35.12], [-5.0, 5.04, 34.87], [-1.65, 8.27, 34.17], [-2.47, 4.4, 34.02], [-4.23, 3.4, 33.85], [-2.15, 6.3, 33.67], [-3.42, 8.96, 33.56], [-5.48, 6.05, 33.39], [1.02, 7.97, 33.11], [-3.92, 7.01, 33.0], [-4.76, 4.4, 32.37], [-1.05, 6.29, 32.0], [-1.75, 3.54, 31.28], [-2.61, 8.54, 31.19], [-4.34, 7.54, 31.03], [-2.55, 10.48, 31.19], [-3.5, 4.34, 30.87], [-1.39, 7.31, 30.44], [-3.41, 6.16, 30.21], [0.01, 8.41, 30.29], [-0.74, 5.64, 29.58]], "relaxed_positions_A": [[-4.14, 6.3, 7.92], [-2.06, 7.45, 7.27], [-2.07, 8.83, 9.37], [-4.14, 10.28, 9.54], [-4.14, 5.91, 11.6], [-2.07, 7.37, 11.51], [-2.07, 8.79, 13.61], [-4.15, 10.26, 13.61], [-4.15, 5.86, 15.69], [-2.07, 7.33, 15.69], [-2.07, 8.79, 17.76], [-4.15, 10.26, 17.76], [-4.15, 5.86, 19.83], [-2.07, 7.33, 19.83], [-2.07, 8.79, 21.9], [-4.15, 10.26, 21.9], [-4.09, 5.91, 23.94], [-2.02, 7.37, 23.97], [-1.99, 9.11, 25.84], [-4.33, 10.04, 25.84], [-4.04, 6.37, 27.9], [-2.0, 7.78, 27.95], [0.01, 0.44, 7.92], [-6.21, 7.45, 7.27], [2.08, 2.96, 9.37], [0.01, 4.42, 9.54], [0.0, 0.05, 11.6], [-6.21, 7.37, 11.51], [2.07, 2.93, 13.61], [0.0, 4.4, 13.61], [0.0, 0.0, 15.69], [-6.22, 7.33, 15.69], [2.07, 2.93, 17.76], [0.0, 4.4, 17.76], [0.0, 0.0, 19.83], [-6.22, 7.33, 19.83], [2.07, 2.93, 21.9], [0.0, 4.4, 21.9], [4.04, 5.88, 23.95], [-6.26, 7.24, 23.92], [-6.38, 8.53, 26.12], [0.05, 4.39, 25.99], [-4.24, 11.36, 27.9], [-6.44, 7.0, 28.07], [0.01, 6.3, 7.92], [-2.06, 1.59, 7.27], [-2.07, 2.96, 9.37], [-4.14, 4.42, 9.54], [0.0, 5.91, 11.6], [-2.07, 1.51, 11.51], [-2.07, 2.93, 13.61], [-4.15, 4.4, 13.61], [0.0, 5.86, 15.69], [-2.07, 1.47, 15.69], [-2.07, 2.93, 17.76], [-4.15, 4.4, 17.76], [0.0, 5.86, 19.83], [-2.07, 1.47, 19.83], [-2.07, 2.93, 21.9], [-4.15, 4.4, 21.9], [0.03, 5.89, 23.93], [-2.1, 1.56, 24.06], [-2.03, 2.98, 26.22], [-4.01, 4.56, 26.09], [0.0, 6.27, 27.6], [-1.92, 1.42, 28.25], [-4.23, 10.49, 48.74], [-5.01, 7.8, 48.09], [2.41, 7.04, 48.05], [0.53, 6.06, 47.79], [-1.49, 3.03, 47.58], [1.71, 2.76, 47.19], [3.48, 5.69, 47.41], [1.76, 4.68, 47.23], [-7.38, 6.75, 46.99], [-4.03, 9.88, 46.25], [-0.28, 2.98, 45.97], [3.07, 6.21, 45.33], [-6.04, 8.23, 45.2], [0.46, 1.33, 44.99], [2.57, 4.28, 44.84], [1.33, 6.93, 44.65], [-0.76, 3.97, 44.49], [-6.68, 5.91, 44.27], [0.8, 4.96, 44.17], [0.01, 2.34, 43.48], [-4.57, 10.08, 43.21], [-5.34, 7.46, 42.53], [2.12, 6.51, 42.46], [0.36, 5.52, 42.19], [-1.75, 2.56, 42.08], [1.2, 2.32, 41.82], [3.24, 5.21, 41.72], [1.48, 4.23, 41.45], [-7.64, 6.21, 41.38], [-4.26, 9.45, 40.69], [-0.58, 2.54, 40.43], [2.8, 5.78, 39.75], [-6.32, 7.76, 39.68], [0.21, 0.91, 39.41], [2.25, 3.81, 39.29], [1.05, 6.5, 39.04], [-1.05, 3.53, 38.93], [-6.96, 5.48, 38.66], [0.5, 4.52, 38.59], [-0.27, 1.91, 37.91], [-4.88, 9.65, 37.64], [-5.65, 7.03, 36.96], [1.81, 6.08, 36.89], [0.05, 5.09, 36.62], [-2.05, 2.13, 36.51], [0.9, 1.88, 36.25], [2.94, 4.78, 36.14], [1.18, 3.8, 35.87], [-7.94, 5.77, 35.8], [-4.59, 9.02, 35.14], [-0.88, 2.1, 34.82], [2.49, 5.36, 34.17], [-6.62, 7.33, 34.11], [-0.11, 0.49, 33.82], [1.87, 3.39, 33.77], [0.75, 6.07, 33.42], [-1.35, 3.07, 33.29], [-3.1, 10.87, 33.14], [0.18, 4.13, 33.01], [-0.5, 1.46, 32.31], [-5.15, 9.21, 32.19], [-5.93, 6.53, 31.38], [1.52, 5.7, 31.21], [-0.21, 4.69, 31.0], [-2.35, 1.68, 30.62], [0.71, 1.44, 30.56], [2.68, 4.23, 30.7], [0.93, 3.37, 30.34], [-4.13, 11.25, 30.2], [-4.83, 8.7, 29.71], [-0.08, 7.56, 48.74], [-0.87, 4.87, 48.09], [-1.73, 9.97, 48.05], [-3.61, 8.99, 47.79], [-5.63, 5.96, 47.58], [-2.43, 5.69, 47.19], [-0.66, 8.62, 47.41], [-2.39, 7.61, 47.23], [-3.23, 3.82, 46.99], [0.11, 6.95, 46.25], [-4.43, 5.92, 45.97], [-1.08, 9.14, 45.33], [-1.9, 5.3, 45.2], [-3.69, 4.26, 44.99], [-1.58, 7.21, 44.84], [-2.81, 9.86, 44.65], [-4.9, 6.9, 44.49], [-2.53, 2.98, 44.27], [-3.35, 7.89, 44.17], [-4.14, 5.27, 43.48], [-0.43, 7.15, 43.21], [-1.2, 4.53, 42.53], [-2.02, 9.44, 42.46], [-3.79, 8.46, 42.19], [-5.89, 5.49, 42.08], [-2.94, 5.25, 41.82], [-0.9, 8.14, 41.72], [-2.66, 7.16, 41.45], [-3.49, 3.28, 41.38], [-0.12, 6.52, 40.69], [-4.72, 5.47, 40.43], [-1.35, 8.71, 39.75], [-2.18, 4.83, 39.68], [-3.94, 3.84, 39.41], [-1.9, 6.74, 39.29], [-3.1, 9.43, 39.04], [-5.2, 6.46, 38.93], [-2.82, 2.55, 38.66], [-3.64, 7.46, 38.59], [-4.41, 4.84, 37.91], [-0.73, 6.72, 37.64], [-1.5, 4.1, 36.96], [-2.33, 9.01, 36.89], [-4.09, 8.02, 36.62], [-6.2, 5.06, 36.51], [-3.25, 4.81, 36.25], [-1.21, 7.71, 36.14], [-2.97, 6.73, 35.87], [-3.8, 2.84, 35.8], [-0.42, 6.09, 35.13], [-5.0, 5.04, 34.88], [-1.65, 8.27, 34.18], [-2.47, 4.39, 34.03], [-4.23, 3.39, 33.85], [-2.15, 6.3, 33.68], [-3.41, 8.96, 33.56], [-5.48, 6.04, 33.39], [1.03, 7.97, 33.12], [-3.92, 7.02, 33.01], [-4.76, 4.41, 32.38], [-1.05, 6.29, 32.01], [-1.75, 3.54, 31.29], [-2.61, 8.55, 31.21], [-4.34, 7.55, 31.02], [-2.55, 10.49, 31.18], [-3.5, 4.35, 30.86], [-1.39, 7.32, 30.47], [-3.41, 6.16, 30.21], [0.01, 8.41, 30.31], [-0.76, 5.65, 29.59]], "largest_force_eV_per_A": 0.035}, "notes_on_the_results": {"warnings": ["ZnTiO₃'s bare levels, and so the dipole, are those of its partly filled plane, and may be far from a real surface's. So may the line-up, where the crystals hardly bond."]}, "run_times": ["structure search with the learned potential PET-MAD and D3 (206 atoms): 357 s on 16 vCPUs (AMD EPYC).", "r²SCAN+rVV10 potentials and edges of a bulk crystal in our DFT code, 2 runs (2 to 10 atoms): 10 to 13 s each on 16 vCPUs (AMD EPYC, Intel Xeon).", "HSE06 band edges of a bulk crystal in our DFT code, 2 runs (2 to 10 atoms): 7 to 10 s each on 16 vCPUs (AMD EPYC, Intel Xeon).", "r²SCAN+rVV10 relaxation of a slab in our DFT code, 3 runs (66 to 206 atoms): 29 to 202 s each on 16 vCPUs (AMD EPYC).", "r²SCAN+rVV10 single point of a slab in our DFT code, 3 runs (66 to 206 atoms): 47 to 185 s each on 16 vCPUs (AMD EPYC)."]}